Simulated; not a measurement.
{"series": "The wires of TiN (rock salt) along [111]", "what_changes": "the diameter, and with it the cross-section's shape and any surplus element", "about": "These values are gathered from the members' own records, and the series may have further members that aren't given here. A pair of members is compared in the methods that have both. The methods disagree on it if two put it in opposite orders, each by more than any stated margin, and it's otherwise too close to tell if one is within that margin. Signs are counted likewise. A percentage is null where the mean size is within the margin. Agreement between methods doesn't show that they're right.", "quantities": [{"quantity": "the ballistic conductance per area along [111], in 1/(fΩ m²)", "methods_and_checks": ["Plane-wave DFT in VASP, for perfect, free-standing cuts through the crystal, relaxed in r²SCAN in their shortest repeat, and scaled to each other method's lattice. Sizes are nominal. The ballistic conductance counts the open channels at 300 K, and isn't a resistivity. It hasn't been checked against measurements."], "members": [{"member": "0.48 nm, of Ti7N7", "note": "It has moments in r²SCAN, unlike the bulk in these runs. r²SCAN tends to overestimate a metal's moments, so they may be too large or spurious. In r²SCAN two starts ended in different states of the spins, and this is the lowest that we found. In r²SCAN the conductance changes by over half within 0.1 eV of the chemical potential, so a small error in the levels would move it much. In PBEsol two starts ended in different states of the spins. ", "r²SCAN": 0.214, "PBEsol": 0.405, "RPBE": 0.388}, {"member": "0.63 nm, of Ti12N12", "note": "In PBEsol the structure from r²SCAN's first relaxation is over 10 meV lower than this one, and has a conductance that differs by over a tenth. So any agreement between the methods rests on this structure. It has moments in r²SCAN, unlike the bulk in these runs. r²SCAN tends to overestimate a metal's moments, so they may be too large or spurious. In r²SCAN two starts ended in different states of the spins, and this is the lowest that we found.", "r²SCAN": 0.376, "PBEsol": 0.355, "RPBE": 0.358}, {"member": "0.79 nm, of Ti19N19", "note": "It has moments in r²SCAN, unlike the bulk in these runs. r²SCAN tends to overestimate a metal's moments, so they may be too large or spurious. In r²SCAN and RPBE the conductance changes by over half within 0.1 eV of the chemical potential, so a small error in the levels would move it much.", "r²SCAN": 0.167, "PBEsol": 0.327, "RPBE": 0.211}, {"member": "0.94 nm, of Ti27N27", "note": "It has moments in r²SCAN, unlike the bulk in these runs. r²SCAN tends to overestimate a metal's moments, so they may be too large or spurious. The methods differ by over half on the largest moment, which is part of their spread. In PBEsol the conductance changes by over half within 0.1 eV of the chemical potential, so a small error in the levels would move it much.", "r²SCAN": 0.196, "PBEsol": 0.264, "RPBE": 0.275}, {"member": "1.26 nm, of Ti48N48", "note": "It has moments in r²SCAN, unlike the bulk in these runs. r²SCAN tends to overestimate a metal's moments, so they may be too large or spurious.", "r²SCAN": 0.313, "PBEsol": 0.325, "RPBE": 0.331}], "agreement": {"margin": 0.04, "all methods": {"on_each_member's_sign": {"agree": 5, "disagree": 0}, "on_each_pair's_order": {"agree": 3, "disagree": 3, "too_close_to_tell": 4}}, "PBEsol against r²SCAN": {"on_each_member's_sign": {"agree": 5, "disagree": 0}, "on_each_pair's_order": {"agree": 3, "disagree": 2, "too_close_to_tell": 5}, "mean_difference": 0.082, "mean_absolute_difference_as_percent_of_the_mean_size": 35.7, "mean_absolute_difference_in_changes_between_members_as_percent_of_their_mean_size": 106.9}, "RPBE against r²SCAN": {"on_each_member's_sign": {"agree": 5, "disagree": 0}, "on_each_pair's_order": {"agree": 5, "disagree": 1, "too_close_to_tell": 4}, "mean_difference": 0.0594, "mean_absolute_difference_as_percent_of_the_mean_size": 26.3, "mean_absolute_difference_in_changes_between_members_as_percent_of_their_mean_size": 83.2}}}, {"quantity": "the excess energy over the bulk and any surplus element, for the nominal surface, in J/m²", "methods_and_checks": ["Plane-wave DFT in VASP, for perfect, free-standing cuts through the crystal, relaxed in r²SCAN in their shortest repeat, and scaled to each other method's lattice. Sizes are nominal. The ballistic conductance counts the open channels at 300 K, and isn't a resistivity. It hasn't been checked against measurements."], "members": [{"member": "0.48 nm, of Ti7N7", "note": "It has moments in r²SCAN, unlike the bulk in these runs. r²SCAN tends to overestimate a metal's moments, so they may be too large or spurious. In r²SCAN two starts ended in different states of the spins, and this is the lowest that we found. In r²SCAN the conductance changes by over half within 0.1 eV of the chemical potential, so a small error in the levels would move it much. In PBEsol two starts ended in different states of the spins. ", "r²SCAN": 3.03, "PBEsol": 3.13, "RPBE": 2.42}, {"member": "0.63 nm, of Ti12N12", "note": "In PBEsol the structure from r²SCAN's first relaxation is over 10 meV lower than this one, and has a conductance that differs by over a tenth. So any agreement between the methods rests on this structure. It has moments in r²SCAN, unlike the bulk in these runs. r²SCAN tends to overestimate a metal's moments, so they may be too large or spurious. In r²SCAN two starts ended in different states of the spins, and this is the lowest that we found.", "r²SCAN": 3.14, "PBEsol": 3.23, "RPBE": 2.51}, {"member": "0.79 nm, of Ti19N19", "note": "It has moments in r²SCAN, unlike the bulk in these runs. r²SCAN tends to overestimate a metal's moments, so they may be too large or spurious. In r²SCAN and RPBE the conductance changes by over half within 0.1 eV of the chemical potential, so a small error in the levels would move it much.", "r²SCAN": 3.12, "PBEsol": 3.24, "RPBE": 2.53}, {"member": "0.94 nm, of Ti27N27", "note": "It has moments in r²SCAN, unlike the bulk in these runs. r²SCAN tends to overestimate a metal's moments, so they may be too large or spurious. The methods differ by over half on the largest moment, which is part of their spread. In PBEsol the conductance changes by over half within 0.1 eV of the chemical potential, so a small error in the levels would move it much.", "r²SCAN": 3.06, "PBEsol": 3.17, "RPBE": 2.47}, {"member": "1.26 nm, of Ti48N48", "note": "It has moments in r²SCAN, unlike the bulk in these runs. r²SCAN tends to overestimate a metal's moments, so they may be too large or spurious.", "r²SCAN": 3.01, "PBEsol": 3.1, "RPBE": 2.41}], "agreement": {"margin": 0.03, "all methods": {"on_each_member's_sign": {"agree": 5, "disagree": 0}, "on_each_pair's_order": {"agree": 7, "disagree": 0, "too_close_to_tell": 3}}, "PBEsol against r²SCAN": {"on_each_member's_sign": {"agree": 5, "disagree": 0}, "on_each_pair's_order": {"agree": 7, "disagree": 0, "too_close_to_tell": 3}, "mean_difference": 0.102, "mean_absolute_difference_as_percent_of_the_mean_size": 3.3, "mean_absolute_difference_in_changes_between_members_as_percent_of_their_mean_size": 22.9}, "RPBE against r²SCAN": {"on_each_member's_sign": {"agree": 5, "disagree": 0}, "on_each_pair's_order": {"agree": 7, "disagree": 0, "too_close_to_tell": 3}, "mean_difference": -0.604, "mean_absolute_difference_as_percent_of_the_mean_size": 19.7, "mean_absolute_difference_in_changes_between_members_as_percent_of_their_mean_size": 28.6}}}]}